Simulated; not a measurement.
{"reaction": "Ti(N(CH3)2)3Cp + AlH3 → TiH(N(CH3)2)2Cp + AlH2(N(CH3)2)", "what": "Exchange of ligands in the gas: N(CH3)2 on Ti changes places with H on the Al of AlH3.", "abbreviations": {"Cp": "cyclopentadienyl, C5H5"}, "about": "One reaction of two uncharged molecules in the gas. The first is a precursor for atomic layer or chemical vapour deposition, a fragment of one or the product of its earlier exchanges, and the other a co-reactant, etchant, by-product or radical that it may meet. Such reactions run where doses overlap, and are only analogues of those on a surface. The reaction was listed by rule, so the same pair may react faster in another way, and its molecules may never have been made. Each is taken as a monomer, though some, such as BH3 and many of Al's, dimerise. Formulas show which atoms are joined, and no multiple bonds.", "method": {"program": "PySCF 2.15.1, in Gaussian basis sets with density fitting. Elements beyond Kr have scalar-relativistic core potentials, and lighter ones no relativity.", "search": "The learned potential OrbMol-v2 searched each molecule's shapes, conformers and spins. It sought the path from random guesses with the bonds half made, and by drawing the free molecules together, and followed each saddle down on both sides. Isomers of one complex are taken to interconvert freely.", "structures": "The lowest few forms of each molecule and the lowest path's saddles were relaxed in ωB97X-D3(BJ), in def2-TZVP with def2-SVP on C and H. So were that path's intermediates, and the reactants' complex and the deepest one where the potential binds them by over 34 kJ/mol, in one whole spin. That functional also gave the harmonic vibrations (by finite differences), the dipoles, the Mayer bond orders and the Hirshfeld charges, whose free atoms are spherical, spin-restricted Hartree–Fock ones.", "energies": "Single points on those structures in def2-TZVPD, with no counterpoise correction. ωB97M-V is the main method, and each molecule has the spin that is lowest in it. Open shells are unrestricted, and so is a singlet saddle, pair's complex or molecule with a partly filled d shell, where ωB97X-D3(BJ) finds that lower. Those states were tested for stability only in that functional, from which the others start. The d⁰ molecules of Cr, Ru and Os were tested too, unless a doubt says otherwise, but are taken as open shells only where all four functionals prefer that by 8 kJ/mol or more, since exact exchange favours it. Other singlet molecules are restricted and untested. r²SCAN has no exact exchange, and usually puts barriers too low. Spin–orbit coupling is left out, but for the levels of free O, OH and halogen atoms, which are from separate first-order PBE0 runs in our DFT code.", "thermal_terms": "Ideal gases at 1 bar, of rigid rotors with unscaled harmonic vibrations, each in one conformer. The entropy of modes under about 100 cm⁻¹ is damped by Grimme's formula. All the methods share these terms.", "rates": "Transition-state theory from the free reactants over each saddle, with Eckart's tunnelling. That is in series with their meeting, as hard spheres 5 Å across, and with the products' parting, by detailed balance with such a meeting (or for a single product, with its falling apart at kT/h). They're forward rates, in the limit of high pressure, with any complex in a steady state. An error of 10 kJ/mol changes one eightfold at 300 °C. The shared entropies' error can be tenfold too, and isn't in the spread."}, "known_errors": ["Against measurements on small molecules, ωB97M-V missed three of our five marks. Its reaction enthalpies are off by 7 kJ/mol on average (8%) in 27 cases with no transition metal, which passed, and by 20 (24%) in 14 with one, which missed. Its 16 rates of abstraction are off threefold on average, which passed. Its 12 other rates are off twentyfold, and their changes between like cases by 106%, which missed. The worst are its only two of transition metals: Ti(NMe2)4 with NH3 is ten million times too slow, for no known reason, and Fe(CO)4 with H2, which changes spin, 20,000 times too fast. Its 20 activation energies are off by 7 kJ/mol (42%), which missed. In that order CCSD(T), which lacks that Ti case, is off by 6%, 16%, elevenfold, eightfold and 21%. Four more cases have no calculated rate. Nearly all the rates are of silanes and germanes, and none is of Mo, W, Ru, Rh or Ir, nor of an exchange between centres, a silylation, an addition to an oxo or a transfer of O.", "In 47 random cases with a rate, most of them small, a separate search from other random starts gave one over ten times higher in 1 (2%), by 300,000 times, and over ten times lower in 2.", "DFT refines only the potential's lowest saddle for a stage, unless that fails. "], "molecules": {"Ti(N(CH3)2)3Cp": {"spin": "singlet", "reacting_bonds": ["Ti–N 1.91 Å, order 1.00"], "dipole_D": 0.39, "symmetry_number": 1}, "AlH3": {"spin": "singlet", "reacting_bonds": ["Al–H 1.59 Å, order 0.95"], "charges_e": ["Al +0.49"], "dipole_D": 0.0, "symmetry_number": 6}, "TiH(N(CH3)2)2Cp": {"spin": "singlet", "reacting_bonds": ["Ti–H 1.71 Å, order 0.92"], "dipole_D": 1.6, "symmetry_number": 1}, "AlH2(N(CH3)2)": {"spin": "singlet", "reacting_bonds": ["Al–N 1.77 Å, order 1.20"], "charges_e": ["Al +0.49"], "dipole_D": 1.06, "symmetry_number": 2}}, "reaction_enthalpy_at_298_K_kJ_mol": {"ωB97M-V": -29.9, "PW6B95-D3(BJ)": -25.0, "PBE0-D3(BJ)": -23.7, "r²SCAN-D4": -20.6, "range": "9.3 kJ/mol, 37% of their mean size", "signs": "agree"}, "of_which_zero_point_kJ_mol": 6.8, "reaction_entropy_at_298_K_J_mol_K": 17.0, "ωB97M-V_reaction_free_energy_at_1_bar_kJ_mol": {"100 °C": -36.8, "200 °C": -39.3, "300 °C": -41.9, "400 °C": -44.6}, "paths": [{"whole_spin": "singlet", "tries": 148, "path": "The lowest found. A lower one may exist.", "stages": [{"saddle_between": "an intermediate with both the old and the new bonds and the products' complex, by descents in DFT", "imaginary_mode_cm-1": "54i", "enthalpy_over_the_free_reactants_at_298_K_kJ_mol": {"ωB97M-V": -98.9, "PW6B95-D3(BJ)": -106.7, "PBE0-D3(BJ)": -104.0, "r²SCAN-D4": -103.0, "range": "7.8 kJ/mol, 8% of their mean size", "signs": "agree"}, "of_which_zero_point_kJ_mol": 17.6, "entropy_at_298_K_J_mol_K": -189.0, "parting": ["Ti–N 3.40 Å, order 0.06", "Al–H 1.70 Å, order 0.39"], "forming": ["Ti–H 1.76 Å, order 0.57", "Al–N 1.83 Å, order 0.92"], "other_bonds_between_the_two": ["Ti–Al 3.17 Å, order 0.24"], "charge_on_the_first_reactants_atoms_e": 0.18, "structure_Å": "Ti 0.00 0.00 0.00; C 0.75 -0.44 -2.54; H 1.68 -0.99 -2.76; H 0.00 -1.20 -2.24; H 0.39 0.02 -3.48; N 0.95 0.56 -1.50; C 1.96 1.53 -1.90; H 2.08 2.31 -1.14; H 2.94 1.04 -2.05; H 1.67 2.02 -2.85; C -1.15 -3.00 2.83; H -0.24 -2.64 3.33; H -1.32 -4.04 3.19; H -2.00 -2.40 3.21; N -1.02 -2.93 1.39; C -2.16 -3.52 0.72; H -3.11 -3.09 1.07; H -2.10 -3.36 -0.36; H -2.23 -4.62 0.89; C -2.89 -0.36 0.35; H -2.52 -0.86 1.25; H -3.64 -1.02 -0.12; H -3.42 0.57 0.65; N -1.81 -0.08 -0.57; C -2.32 0.50 -1.80; H -2.94 1.39 -1.60; H -1.51 0.80 -2.47; H -2.96 -0.23 -2.34; C 1.64 1.14 1.28; H 2.66 1.23 0.90; C 1.15 0.08 2.06; H 1.72 -0.79 2.40; C -0.23 0.32 2.31; H -0.90 -0.35 2.86; C -0.59 1.52 1.66; H -1.59 1.96 1.64; C 0.56 2.02 1.01; H 0.60 2.93 0.41; Al 0.62 -3.06 0.59; H 1.84 -3.20 1.63; H 0.93 -1.50 -0.02; H 0.62 -3.89 -0.78"}], "lowest_complexes_found": [{"what": "the products' complex", "enthalpy_over_the_free_reactants_at_298_K_kJ_mol": {"ωB97M-V": -168.7, "PW6B95-D3(BJ)": -164.1, "PBE0-D3(BJ)": -158.8, "r²SCAN-D4": -147.5, "range": "21.2 kJ/mol, 13% of their mean size", "signs": "agree"}, "entropy_at_298_K_J_mol_K": -203.7, "parting": ["Ti–N 2.26 Å, order 0.43", "Al–H 3.95 Å, order 0.00"], "forming": ["Ti–H 1.66 Å, order 0.90", "Al–N 1.92 Å, order 0.67"], "other_bonds_between_the_two": ["N–Al 1.91 Å, order 0.67"], "charge_on_the_first_reactants_atoms_e": 0.15}, {"what": "the reactants' complex", "enthalpy_over_the_free_reactants_at_298_K_kJ_mol": {"ωB97M-V": -127.0, "PW6B95-D3(BJ)": -130.5, "PBE0-D3(BJ)": -123.9, "r²SCAN-D4": -120.9, "range": "9.6 kJ/mol, 8% of their mean size", "signs": "agree"}, "entropy_at_298_K_J_mol_K": -184.6, "parting": ["Ti–N 2.09 Å, order 0.60", "Al–H 1.61 Å, order 0.87"], "forming": ["Ti–H 3.35 Å, order 0.10", "Al–N 2.01 Å, order 0.53"], "charge_on_the_first_reactants_atoms_e": 0.35}]}], "rates": {"°C": [100, 200, 300, 400], "log10_rate_constant_cm3_per_molecule_and_s": {"ωB97M-V": [-9.4, -9.3, -9.3, -9.3], "PW6B95-D3(BJ)": [-9.4, -9.3, -9.3, -9.2], "PBE0-D3(BJ)": [-9.4, -9.3, -9.3, -9.3], "r²SCAN-D4": [-9.4, -9.3, -9.3, -9.3], "range": [0.0, 0.0, 0.0, 0.1]}, "ωB97M-V_log10_chance_per_collision": [0.0, 0.0, 0.0, 0.0], "ωB97M-V_limited_at_300_°C_by": "the reactants' meeting, so this is only a ceiling, and the need to line up can make the real rate far lower", "ωB97M-V_tunnelling_factor_at_the_highest_saddle": [1.0, 1.0, 1.0, 1.0]}, "doubts": ["Some of these results are doubtful; see the notes after them."], "notes_on_the_results": {"doubts": ["In DFT the singlet path stops at an intermediate, and the rest of the way wasn't followed, so a higher saddle may have been missed.", "Its highest saddle lies below the free reactants in electronic energy, where transition-state theory overstates the rate. No barrier was sought on the way into the complex before it."]}, "run_times": ["search over shapes, conformers and spins, with the learned potential OrbMol-v2, 2 runs (30 to 38 atoms): 185 to 296 s each on 16 vCPUs (AMD EPYC).", "ωB97X-D3(BJ) relaxations and vibrations, and single points in four functionals, in PySCF, 2 runs (30 to 38 atoms): 2,430 to 7,321 s each on 16 vCPUs (AMD EPYC).", "search over shapes, conformers and spins, with the learned potential OrbMol-v2, 2 runs (4 to 12 atoms): 13 to 33 s each on 4 vCPUs (AMD EPYC, Intel Xeon).", "ωB97X-D3(BJ) relaxations and vibrations, and single points in four functionals, in PySCF, 2 runs (4 to 12 atoms): 15 to 282 s each on 4 vCPUs (AMD EPYC).", "search for a reaction's path, with the learned potential OrbMol-v2 (42 atoms): 5,481 s on 16 vCPUs (AMD EPYC).", "ωB97X-D3(BJ) saddle search and vibrations, and single points in four functionals, in PySCF (42 atoms): 14,818 s on 32 vCPUs (AMD EPYC).", "ωB97X-D3(BJ) relaxation of a complex, its vibrations, and single points in four functionals, in PySCF, 2 runs (42 atoms): 7,121 to 8,014 s each on 32 vCPUs (AMD EPYC)."]}